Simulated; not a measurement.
{"material": "P-3m1 SrMg₂Sb₂(10-11) on P6₃/m Si₃N₄(10-10)", "family": "junctions of semiconductors and insulators", "design": {"substrate": "Si3N4", "film": "SrMg2Sb2", "fit": 1}, "method": "One abrupt interface between two stoichiometric slabs in vacuum, at 0 K, with the film strained to the substrate. Indices are on the axes of each space group's standard setting. Each crystal was relaxed beforehand in r²SCAN+rVV10 in VASP. The learned potential PET-MAD ranked its faces and endings, and with D3 chose the arrangement, and but for magnetic metals and some other magnets set the film's thinning and inner displacements and each slab's far face, which DFT holds as they are. r²SCAN+rVV10 in our DFT code (PAW, 480 eV, dipole correction) relaxed up to 6 Å on each side of the interface, and the same atoms of each slab alone, for up to three pairs of endings. The values are those of the pair with the highest work of separation less the cost of its two cuts, which is the potential's less what the bare slabs gain in DFT. Band edges are those of the unstrained bulk crystals in HSE06, plus any spin–orbit shift from r²SCAN in VASP, lined up by the atoms' potentials in each slab's middle, and followed to the interface along any field there.", "check_against_measurements": {"summary": "The valence offsets were compared with published measurements on 103 pairs, whatever face was measured, and the conduction offsets on 40, many of them derived from measured gaps. They were 0.91 and 0.93 eV off (root mean square). Half of the valence offsets were within 0.38 eV, but 19 missed by over 1 eV, and the worst by 3.9 eV. Sorted afterwards, those with a face that is said to be made neutral by a partly filled plane, or with a warning of a field, did no better than predicting no change, and those with a gap of over 6 eV were about 1.2 eV off. The work and the dipole are unchecked. About a fifth of the library was added after this comparison: most of its magnets, ordered alloys and semimetals, every crystal of over 24 atoms, and those with Pr, Nd or a noble gas.", "properties": {"valence offset": {"bar": "missed, with a mean error in a change of 0.92 eV, against a bar of 0.35 and 1.76 for predicting no change", "least_change_taken_as_resolved": "0.95 eV"}, "conduction offset": {"bar": "missed, with a mean error in a change of 0.70 eV, against a bar of 0.35 and 1.42 for predicting no change", "least_change_taken_as_resolved": "0.95 eV"}}}, "warnings": ["Nothing tests how far the two crystals would react in time, or whether this interface could be grown. Other faces, endings or oxygen contents can give very different values."], "caution": "Some of these results are doubtful; see the notes after them.", "substrate": {"formula": "Si3N4", "space_group": "P6_3/m", "lattice_lengths_A": [7.597, 7.597, 2.903], "face": "(10-10)", "cells_in_the_ending": 1, "outer_planes_before_relaxing": "Si, N₃ at 0.6 Å, Si at 1.1 Å, Si at 1.5 Å", "on_the_relaxed_bare_face": "each element's outermost atom lies at a depth of 0.0 Å for N and 0.1 Å for Si", "hse06_gap_eV": 5.79, "r2scan_rvv10_gap_without_spin_orbit_coupling_eV": 4.97, "spin_orbit_coupling_included": false, "bare_ionisation_energy_eV": 7.53, "bare_electron_affinity_eV": 1.74}, "film": {"formula": "SrMg2Sb2", "space_group": "P-3m1", "lattice_lengths_A": [4.714, 4.714, 7.824], "face": "(10-11)", "cells_in_the_ending": 1, "outer_planes_before_relaxing": "Mg, SrSb at 0.9 Å, Sb at 1.3 Å, Mg at 2.1 Å", "on_the_relaxed_bare_face": "each element's outermost atom lies at a depth of 0.0 Å for Mg, 0.3 Å for Sb and 0.6 Å for Sr", "note": "The lattice lengths are the unstrained crystal's, and the bare levels the strained film's.", "hse06_gap_eV": 1.29, "r2scan_rvv10_gap_without_spin_orbit_coupling_eV": 1.3, "spin_orbit_coupling_included": true, "bare_ionisation_energy_eV": 4.08, "bare_electron_affinity_eV": 2.79}, "fit": "2 cells of SrMg₂Sb₂(10-11) on 4 of Si₃N₄(10-10), with [1-210] along [1-216], in 88.2 Å² and 238 atoms; the film is strained by +4.7% and +1.3% in the plane and −1.0% along its normal", "values": {"valence_offset_eV": 2.27, "conduction_offset_eV": -2.23, "work_of_separation_J_per_m2": 1.63, "shortest_distance_across_A": 2.01, "interface_dipole_eV": -1.18, "alignment": "straddling (type I), with the lower conduction edge in SrMg₂Sb₂ and the higher valence edge in SrMg₂Sb₂"}, "standard_errors": {}, "definitions": {"valence_offset_eV": "The film's valence edge less the substrate's.", "conduction_offset_eV": "The film's conduction edge less the substrate's.", "work_of_separation_J_per_m2": "The energy to part the interface into two relaxed slabs, with the film still strained.", "shortest_distance_across_A": "The shortest distance between an atom of the substrate and one of the film.", "interface_dipole_eV": "How far joining raises the film's levels against the substrate's, from where a common vacuum level puts them."}, "search": ["the learned potential PET-MAD, with D3's dispersion, relaxed 32 placings, and has a work of separation of 1.66 J/m² for this one", "Si₃N₄ ends, before relaxing and in one cell of its face, in Si, N₃ at 0.6 Å, Si at 1.1 Å, Si at 1.5 Å", "SrMg₂Sb₂ ends, before relaxing and in one cell of its face, in Mg, SrSb at 0.9 Å, Sb at 1.3 Å, Mg at 2.1 Å"], "other_endings": [], "bonding": "shortest distance across 2.01 Å (Mg–N, the film's atom first); contacts within 1.17 times their covalent radii and 0.7 Å of both atoms' shortest: Mg–N 4.5 per nm² at 2.01–2.26 Å, Sr–N 2.3 per nm² at 2.50–3.05 Å, Sb–Si 3.4 per nm² at 2.58–2.71 Å", "structure": {"cell_A": [[5.805, 7.597, 0.0], [-5.805, 7.597, 0.0], [0.0, 0.0, 56.0]], "symbols": "Si N N N Si Si N N Si Si N N N Si Si N N N Si Si N N Si Si N N N Si Si N N N Si Si N N Si Si N N N Si Si N N N Si Si N N Si Si N N N Si Si N N N Si Si N N Si Si N N N Si Si N N N Si Si N N Si Si N N N Si Si N N N Si Si N N Si Si N N N Si Si N N N Si Si N N Si Si N N N Si Si N N N Si Si N N Si Si N N N Si Si N N N Si Si N N Si Si N N N Si Si N N N Si Si N N Si Si N N N Si Si N N N Si Si N N Si Si N N N Si Mg Sb Sr Sb Mg Mg Sb Sr Sb Mg Mg Sb Sr Sb Mg Mg Sb Sr Sb Mg Mg Sb Sr Sb Mg Mg Sb Sr Sb Mg Mg Sb Sr Sb Mg Mg Sb Sr Sb Mg Mg Sb Sr Sb Mg Mg Sb Sr Sb Mg Mg Sb Sr Sb Mg Mg Sb Sr Sb Mg Mg Sb Sr Sb Mg Mg Sb Sr Sb Mg", "substrate_atoms": 168, "positions_from_the_learned_potential_A": [[3.63, 7.37, 6.81], [-0.72, 11.39, 6.64], [-0.73, 14.16, 6.75], [-2.18, 8.99, 6.94], [-0.73, 9.93, 7.34], [-0.73, 12.61, 7.71], [3.63, 5.27, 8.66], [-0.73, 9.95, 9.1], [-2.18, 10.01, 10.04], [3.63, 5.4, 10.4], [-0.73, 13.83, 10.84], [-2.18, 8.61, 11.06], [-2.18, 11.4, 11.06], [-0.73, 7.81, 11.55], [-2.18, 11.18, 12.79], [5.08, 7.6, 13.27], [-0.73, 10.37, 13.29], [3.63, 5.17, 13.49], [-0.73, 13.6, 13.94], [-0.73, 8.97, 14.31], [-2.18, 9.0, 15.26], [-0.73, 13.79, 15.66], [3.63, 6.22, 16.61], [-2.18, 9.19, 16.98], [-0.73, 10.03, 17.43], [3.63, 4.82, 17.63], [-2.18, 7.6, 17.65], [-0.73, 11.61, 18.13], [3.63, 7.38, 19.37], [-0.73, 11.4, 19.84], [-0.73, 14.19, 19.88], [-2.18, 8.97, 20.09], [-0.72, 9.81, 20.5], [-0.73, 12.78, 20.88], [3.61, 5.23, 21.83], [-0.7, 10.06, 22.21], [-2.18, 10.13, 23.13], [3.62, 5.36, 23.56], [-0.72, 13.93, 23.83], [-2.2, 8.57, 23.86], [-2.12, 11.41, 24.27], [-0.82, 7.87, 24.58], [0.72, 7.37, 6.81], [2.18, 3.79, 6.64], [2.18, 6.57, 6.75], [0.73, 1.39, 6.94], [-3.63, 9.93, 7.34], [2.18, 5.01, 7.71], [0.73, 5.27, 8.66], [-3.63, 9.95, 9.1], [0.73, 2.41, 10.04], [0.72, 5.4, 10.4], [2.18, 6.23, 10.84], [0.73, 1.01, 11.06], [0.73, 3.8, 11.06], [-3.63, 7.81, 11.55], [0.73, 3.58, 12.79], [2.18, 7.6, 13.27], [-3.63, 10.37, 13.29], [0.73, 5.17, 13.49], [2.18, 6.0, 13.94], [-3.63, 8.97, 14.31], [0.73, 1.41, 15.26], [2.18, 6.19, 15.66], [0.73, 6.22, 16.61], [0.73, 1.59, 16.98], [-3.63, 10.03, 17.43], [0.73, 4.82, 17.63], [-5.08, 7.6, 17.65], [2.18, 4.01, 18.13], [0.73, 7.38, 19.37], [2.17, 3.81, 19.84], [2.18, 6.58, 19.87], [0.73, 1.35, 20.1], [-3.63, 9.82, 20.52], [2.16, 5.18, 20.88], [0.72, 5.27, 21.84], [-3.66, 10.09, 22.22], [0.8, 2.54, 23.31], [0.72, 5.37, 23.59], [2.18, 6.22, 24.11], [0.76, 1.03, 24.28], [0.75, 3.86, 24.27], [-3.56, 7.83, 24.64], [-5.08, 7.37, 6.81], [2.18, 11.39, 6.64], [-3.63, 6.57, 6.75], [0.73, 8.99, 6.94], [2.18, 9.93, 7.34], [-3.63, 5.01, 7.71], [0.73, 12.87, 8.66], [2.18, 9.95, 9.1], [0.73, 10.01, 10.04], [0.72, 13.0, 10.4], [-3.63, 6.23, 10.84], [0.73, 8.61, 11.06], [0.73, 11.4, 11.06], [2.18, 7.81, 11.55], [0.73, 11.18, 12.79], [-3.63, 7.6, 13.27], [2.18, 10.37, 13.29], [0.73, 12.77, 13.49], [-3.63, 6.0, 13.94], [2.18, 8.97, 14.31], [0.73, 9.0, 15.26], [-3.63, 6.19, 15.66], [0.73, 13.82, 16.61], [0.73, 9.19, 16.98], [2.18, 10.03, 17.43], [0.73, 12.42, 17.63], [0.73, 7.6, 17.65], [2.18, 11.61, 18.13], [-5.08, 7.38, 19.37], [2.19, 11.39, 19.85], [-3.63, 6.58, 19.84], [0.72, 8.97, 20.07], [2.17, 9.8, 20.51], [-3.61, 5.19, 20.86], [0.75, 12.85, 21.8], [2.17, 9.94, 22.24], [0.73, 10.07, 23.18], [0.74, 12.97, 23.52], [-3.62, 6.18, 24.11], [0.68, 8.67, 24.28], [0.77, 11.42, 24.21], [2.13, 7.8, 24.84], [-2.18, 7.37, 6.81], [-0.72, 3.79, 6.64], [-0.73, 6.57, 6.75], [3.63, 8.99, 6.94], [-0.73, 2.33, 7.34], [-0.73, 5.01, 7.71], [-2.18, 5.27, 8.66], [-0.73, 2.35, 9.1], [3.63, 10.01, 10.04], [-2.18, 5.4, 10.4], [-0.73, 6.23, 10.84], [3.63, 8.61, 11.06], [-2.18, 3.8, 11.06], [5.08, 7.81, 11.55], [-2.18, 3.58, 12.79], [-0.73, 7.6, 13.27], [-0.73, 2.78, 13.29], [-2.18, 5.17, 13.49], [-0.73, 6.0, 13.94], [-0.73, 1.38, 14.31], [3.63, 9.0, 15.26], [-0.73, 6.19, 15.66], [-2.18, 6.22, 16.61], [3.63, 9.19, 16.98], [-0.73, 2.43, 17.43], [-2.18, 4.82, 17.63], [3.63, 7.6, 17.65], [-0.73, 4.01, 18.13], [-2.18, 7.38, 19.37], [-0.72, 3.76, 19.91], [-0.72, 6.57, 19.84], [3.63, 8.95, 20.09], [-0.72, 2.15, 20.55], [-0.72, 5.21, 20.88], [-2.17, 5.29, 21.8], [-0.73, 2.0, 22.42], [3.54, 10.09, 23.28], [-2.14, 5.38, 23.53], [-0.72, 6.25, 24.05], [3.58, 8.63, 24.29], [-2.17, 3.86, 24.17], [5.07, 8.03, 23.69], [-1.21, 10.0, 49.36], [-1.52, 7.21, 49.09], [1.93, 7.52, 48.73], [2.44, 4.07, 48.61], [-3.73, 8.93, 47.74], [-1.18, 6.93, 46.26], [1.45, 7.91, 45.49], [2.03, 4.4, 45.23], [-3.25, 8.55, 44.95], [-0.64, 9.54, 44.19], [1.84, 7.59, 42.67], [1.56, 4.77, 41.9], [-3.7, 8.9, 41.64], [-0.25, 9.23, 41.37], [-0.53, 6.42, 40.61], [1.94, 4.47, 39.09], [-4.15, 9.25, 38.32], [-0.7, 9.58, 38.05], [-0.15, 6.11, 37.79], [2.47, 7.1, 37.03], [-3.76, 8.95, 35.5], [-1.14, 9.93, 34.74], [-0.59, 6.46, 34.47], [2.86, 6.79, 34.21], [2.57, 3.98, 33.44], [-0.76, 9.63, 31.92], [-1.04, 6.81, 31.16], [2.42, 7.13, 30.8], [-2.89, 11.25, 30.6], [-3.1, 8.47, 29.91], [-0.69, 6.29, 28.31], [1.88, 7.62, 27.4], [2.02, 4.2, 26.41], [-2.25, 8.34, 26.86], [-0.64, 10.87, 25.61], [-4.12, 6.2, 49.36], [1.39, 11.01, 49.09], [-0.97, 3.72, 48.73], [5.34, 7.87, 48.61], [-0.82, 12.72, 47.74], [1.72, 10.73, 46.26], [-1.45, 4.11, 45.49], [4.93, 8.2, 45.23], [-0.35, 12.35, 44.95], [-3.54, 5.74, 44.19], [-1.06, 3.79, 42.67], [4.46, 8.57, 41.9], [-0.8, 12.7, 41.64], [-3.15, 5.43, 41.37], [2.37, 10.22, 40.61], [4.84, 8.27, 39.09], [-1.25, 13.05, 38.32], [-3.6, 5.78, 38.05], [2.75, 9.91, 37.79], [-0.43, 3.3, 37.03], [-0.86, 12.75, 35.5], [-4.05, 6.13, 34.74], [2.31, 10.26, 34.47], [-0.05, 3.0, 34.21], [5.47, 7.78, 33.44], [-3.66, 5.83, 31.92], [1.86, 10.61, 31.16], [-0.51, 3.32, 30.85], [-5.72, 7.52, 30.64], [-0.3, 12.29, 30.07], [2.11, 10.45, 28.4], [-1.07, 3.64, 27.64], [5.25, 8.06, 27.26], [0.3, 12.51, 27.46], [2.38, 11.83, 25.69]], "relaxed_positions_A": [[3.63, 7.37, 6.81], [-0.72, 11.39, 6.64], [-0.73, 14.16, 6.75], [-2.18, 8.99, 6.94], [-0.73, 9.93, 7.34], [-0.73, 12.61, 7.71], [3.63, 5.27, 8.66], [-0.73, 9.95, 9.1], [-2.18, 10.01, 10.04], [3.63, 5.4, 10.4], [-0.73, 13.83, 10.84], [-2.18, 8.61, 11.06], [-2.18, 11.4, 11.06], [-0.73, 7.81, 11.55], [-2.18, 11.18, 12.79], [5.08, 7.6, 13.27], [-0.73, 10.37, 13.29], [3.63, 5.17, 13.49], [-0.73, 13.6, 13.94], [-0.73, 8.97, 14.31], [-2.18, 9.0, 15.26], [-0.73, 13.79, 15.66], [3.63, 6.22, 16.61], [-2.18, 9.19, 16.98], [-0.73, 10.03, 17.43], [3.63, 4.82, 17.63], [-2.18, 7.6, 17.65], [-0.73, 11.61, 18.13], [3.63, 7.38, 19.37], [-0.73, 11.41, 19.84], [-0.73, 14.18, 19.87], [-2.18, 8.97, 20.07], [-0.72, 9.81, 20.5], [-0.73, 12.78, 20.9], [3.61, 5.23, 21.84], [-0.7, 10.05, 22.21], [-2.18, 10.1, 23.12], [3.61, 5.32, 23.58], [-0.73, 13.87, 23.88], [-2.21, 8.53, 23.82], [-2.13, 11.36, 24.27], [-0.82, 7.84, 24.59], [0.72, 7.37, 6.81], [2.18, 3.79, 6.64], [2.18, 6.57, 6.75], [0.73, 1.39, 6.94], [-3.63, 9.93, 7.34], [2.18, 5.01, 7.71], [0.73, 5.27, 8.66], [-3.63, 9.95, 9.1], [0.73, 2.41, 10.04], [0.72, 5.4, 10.4], [2.18, 6.23, 10.84], [0.73, 1.01, 11.06], [0.73, 3.8, 11.06], [-3.63, 7.81, 11.55], [0.73, 3.58, 12.79], [2.18, 7.6, 13.27], [-3.63, 10.37, 13.29], [0.73, 5.17, 13.49], [2.18, 6.0, 13.94], [-3.63, 8.97, 14.31], [0.73, 1.41, 15.26], [2.18, 6.19, 15.66], [0.73, 6.22, 16.61], [0.73, 1.59, 16.98], [-3.63, 10.03, 17.43], [0.73, 4.82, 17.63], [-5.08, 7.6, 17.65], [2.18, 4.01, 18.13], [0.73, 7.38, 19.37], [2.17, 3.81, 19.84], [2.18, 6.58, 19.86], [0.73, 1.36, 20.07], [-3.64, 9.82, 20.51], [2.16, 5.18, 20.89], [0.72, 5.27, 21.84], [-3.66, 10.08, 22.21], [0.79, 2.52, 23.29], [0.72, 5.35, 23.6], [2.18, 6.18, 24.13], [0.77, 1.0, 24.24], [0.75, 3.83, 24.27], [-3.54, 7.81, 24.66], [-5.08, 7.37, 6.81], [2.18, 11.39, 6.64], [-3.63, 6.57, 6.75], [0.73, 8.99, 6.94], [2.18, 9.93, 7.34], [-3.63, 5.01, 7.71], [0.73, 12.87, 8.66], [2.18, 9.95, 9.1], [0.73, 10.01, 10.04], [0.72, 13.0, 10.4], [-3.63, 6.23, 10.84], [0.73, 8.61, 11.06], [0.73, 11.4, 11.06], [2.18, 7.81, 11.55], [0.73, 11.18, 12.79], [-3.63, 7.6, 13.27], [2.18, 10.37, 13.29], [0.73, 12.77, 13.49], [-3.63, 6.0, 13.94], [2.18, 8.97, 14.31], [0.73, 9.0, 15.26], [-3.63, 6.19, 15.66], [0.73, 13.82, 16.61], [0.73, 9.19, 16.98], [2.18, 10.03, 17.43], [0.73, 12.42, 17.63], [0.73, 7.6, 17.65], [2.18, 11.61, 18.13], [-5.08, 7.38, 19.37], [2.18, 11.39, 19.85], [-3.63, 6.57, 19.84], [0.72, 8.97, 20.05], [2.17, 9.8, 20.52], [-3.62, 5.19, 20.88], [0.75, 12.84, 21.82], [2.18, 9.93, 22.24], [0.73, 10.04, 23.19], [0.74, 12.92, 23.56], [-3.62, 6.15, 24.14], [0.69, 8.63, 24.26], [0.76, 11.37, 24.24], [2.13, 7.78, 24.86], [-2.18, 7.37, 6.81], [-0.72, 3.79, 6.64], [-0.73, 6.57, 6.75], [3.63, 8.99, 6.94], [-0.73, 2.33, 7.34], [-0.73, 5.01, 7.71], [-2.18, 5.27, 8.66], [-0.73, 2.35, 9.1], [3.63, 10.01, 10.04], [-2.18, 5.4, 10.4], [-0.73, 6.23, 10.84], [3.63, 8.61, 11.06], [-2.18, 3.8, 11.06], [5.08, 7.81, 11.55], [-2.18, 3.58, 12.79], [-0.73, 7.6, 13.27], [-0.73, 2.78, 13.29], [-2.18, 5.17, 13.49], [-0.73, 6.0, 13.94], [-0.73, 1.38, 14.31], [3.63, 9.0, 15.26], [-0.73, 6.19, 15.66], [-2.18, 6.22, 16.61], [3.63, 9.19, 16.98], [-0.73, 2.43, 17.43], [-2.18, 4.82, 17.63], [3.63, 7.6, 17.65], [-0.73, 4.01, 18.13], [-2.18, 7.38, 19.37], [-0.72, 3.78, 19.9], [-0.72, 6.57, 19.84], [3.63, 8.96, 20.07], [-0.73, 2.16, 20.55], [-0.72, 5.21, 20.89], [-2.17, 5.28, 21.81], [-0.73, 2.06, 22.38], [3.56, 10.07, 23.28], [-2.14, 5.36, 23.55], [-0.71, 6.23, 24.06], [3.58, 8.6, 24.27], [-2.18, 3.83, 24.18], [5.07, 7.96, 23.77], [-1.22, 10.01, 49.42], [-1.53, 7.22, 49.15], [1.92, 7.53, 48.79], [2.43, 4.09, 48.67], [-3.74, 8.94, 47.79], [-1.19, 6.94, 46.32], [1.44, 7.92, 45.55], [2.02, 4.41, 45.29], [-3.26, 8.57, 45.01], [-0.65, 9.55, 44.25], [1.83, 7.6, 42.73], [1.55, 4.79, 41.96], [-3.71, 8.91, 41.69], [-0.26, 9.25, 41.43], [-0.54, 6.43, 40.67], [1.93, 4.49, 39.15], [-4.16, 9.27, 38.38], [-0.71, 9.59, 38.11], [-0.16, 6.13, 37.85], [2.46, 7.11, 37.08], [-3.77, 8.96, 35.56], [-1.15, 9.95, 34.8], [-0.61, 6.47, 34.53], [2.85, 6.81, 34.27], [2.56, 4.0, 33.5], [-0.77, 9.65, 31.98], [-1.05, 6.83, 31.21], [2.41, 7.15, 30.92], [-2.89, 11.28, 30.64], [-3.1, 8.51, 30.02], [-0.73, 6.31, 28.36], [1.9, 7.59, 27.43], [1.98, 4.18, 26.42], [-2.22, 8.35, 26.85], [-0.66, 10.86, 25.65], [-4.13, 6.21, 49.42], [1.38, 11.02, 49.15], [-0.98, 3.73, 48.79], [5.33, 7.89, 48.67], [-0.83, 12.74, 47.79], [1.71, 10.74, 46.32], [-1.46, 4.12, 45.55], [4.92, 8.21, 45.29], [-0.36, 12.36, 45.01], [-3.55, 5.75, 44.25], [-1.07, 3.81, 42.73], [4.45, 8.59, 41.96], [-0.81, 12.71, 41.69], [-3.16, 5.45, 41.43], [2.36, 10.23, 40.67], [4.83, 8.28, 39.15], [-1.26, 13.06, 38.38], [-3.61, 5.79, 38.11], [2.74, 9.93, 37.85], [-0.44, 3.32, 37.08], [-0.87, 12.76, 35.56], [-4.06, 6.15, 34.8], [2.3, 10.27, 34.53], [-0.06, 3.01, 34.27], [5.46, 7.79, 33.5], [-3.67, 5.85, 31.98], [1.85, 10.63, 31.21], [-0.51, 3.36, 30.93], [-5.73, 7.54, 30.7], [-0.31, 12.31, 30.11], [2.1, 10.44, 28.45], [-1.09, 3.65, 27.65], [5.24, 8.04, 27.43], [0.32, 12.52, 27.48], [2.4, 11.8, 25.73]], "largest_force_eV_per_A": 0.079}, "notes_on_the_results": {"warnings": ["Alone, the slab of Si₃N₄ has states deep in its gap, as a face that isn't fully reconstructed does. Its bare levels, the dipole and the work may therefore be far from a real surface's, and so may the line-up where the crystals hardly bond.", "The joined cell has rearranged, moving an atom of Mg in SrMg₂Sb₂ by 1.9 Å, and another search could end elsewhere."]}, "run_times": ["structure search with the learned potential PET-MAD and D3 (238 atoms): 745 s on 16 vCPUs (AMD EPYC).", "r²SCAN+rVV10 potentials and edges of a bulk crystal in our DFT code, 2 runs (5 to 14 atoms): 6 to 7 s each on 16 vCPUs (AMD EPYC).", "HSE06 band edges of a bulk crystal in our DFT code, 2 runs (5 to 14 atoms): 12 s each on 16 vCPUs (AMD EPYC).", "r²SCAN+rVV10 relaxation of a slab in our DFT code, 3 runs (70 to 238 atoms): 46 to 706 s each on 16 vCPUs (AMD EPYC, Intel Xeon).", "r²SCAN+rVV10 single point of a slab in our DFT code, 3 runs (70 to 238 atoms): 27 to 397 s each on 16 vCPUs (AMD EPYC, Intel Xeon)."]}